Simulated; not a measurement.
{"formula": "NiAuAs4", "space_group": "P2_1/c", "property": "orbital make-up of the electronic states", "method": {"name": "r²SCAN, with Löwdin's projections of the states", "program": "our DFT code", "known_error": "In our tests on 61 crystals, our DFT code and VASP agreed within 0.05 eV on a centre and 1 point on a share nine times in ten, but another choice of orbitals often changes a share by 10 to 60% of itself, and typically moves a centre by 0.1 eV, or by 0.3 for an early metal's d and 0.7 for a metal's p."}, "notes": ["Our DFT code projects the states on free atoms' orbitals, made orthogonal by Löwdin's method, and our own script averages over energy, so counts and shares are approximate.", "A shell's centre is the mean energy of the middle 80% of its filled states, over all its element's atoms, and its marks are the means around their 10% and 90% points. Its count includes its share of the bonds, so a formally empty shell has one too.", "Energies are from the Fermi level, and states are counted down to −12 eV, or −17 for As 4s and As 4p. A shell may have gaps between its marks, so its centre is a mean and needn't be a level. Weight in a distant band can pull a mark far out, and the centre too.", "Densities of states are of both spins, and are converged to about 5%, except beside narrow peaks and in dips. Those at the Fermi level are averaged over about 0.1 eV, so beside a steep edge they take in its tail.", "The rest of the states lies in shells that aren't named, such as most elements' outer s, or in no orbital, as between the atoms. Most metals' empty p shells aren't projected on, so their neighbours' counts and shares take in part of that weight.", "These states are calculated without spin–orbit coupling, which would split Au 5d."], "values": {"filled_shells": {"Ni 3d": {"electrons_per_atom": 8.7, "centre_eV": -2.78, "lower_mark_eV": -4.2, "upper_mark_eV": -1.7}, "Au 5d": {"electrons_per_atom": 9.3, "centre_eV": -5.83, "lower_mark_eV": -7.0, "upper_mark_eV": -4.1}, "As 4s": {"electrons_per_atom": 1.8, "centre_eV": -11.23, "lower_mark_eV": -13.6, "upper_mark_eV": -5.1}, "As 4p": {"electrons_per_atom": 3.4, "centre_eV": -3.86, "lower_mark_eV": -8.1, "upper_mark_eV": -1.1}}, "states_at_the_fermi_level_per_eV_per_atom": 0.44, "mean_states_per_eV_per_atom_in_ranges_from_the_fermi_level": {"−1.5 to 0 eV": 0.35, "−0.3 to 0 eV": 0.37, "0 to 0.3 eV": 0.45, "0 to 1.5 eV": 0.44}, "shares_at_the_fermi_level_percent": {"As 4p": 53, "Ni 3d": 24, "As 4s": 11, "Au 5d": 8, "the rest": 4}, "states_at_the_fermi_level_per_eV_per_atom_of_its_element": {"Ni 3d": 0.63, "Au 5d": 0.21, "As 4s": 0.075, "As 4p": 0.35}}, "structure": {"cell": {"a": 5.999, "b": 5.982, "c": 5.987, "beta": 90.22}, "sites": [["Ni", "2a", 0, 0, 0], ["Au", "2d", 0.5, 0, 0.5], ["As", "4e", 0.1009, 0.1271, 0.6277], ["As", "4e", 0.3653, 0.6075, 0.6071]], "relaxed_in": "r²SCAN", "starting_structure": "a guess, made by putting other elements into another crystal's structure, and relaxing or resizing it with learned potentials"}, "ground_state": {"method": "r²SCAN", "program": "our DFT code", "energy_above_hull_meV_per_atom": 30, "magnetic_order": "none"}, "notes_on_the_results": {"notes": ["Within 1.5 eV of the Fermi level the density of states, per eV and atom and averaged over about 0.1 eV, is highest (0.70) at +1.45 eV. Within 1.5 eV of the Fermi level it is lowest (0.14) at −0.55 eV."]}, "run_times": {"this_property": ["Our DFT code, r²SCAN single point with density of states (12 atoms, 6×6×6 k-mesh, 11×11×11 k-mesh for the density of states): 54 s on 16 vCPUs (AMD EPYC)."]}}